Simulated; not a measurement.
{"formula": "FrRbH2", "space_group": "P4/mmm", "property": "band gap", "method": {"name": "HSE06, without phonons or spin–orbit coupling, but for the values that name the coupling", "program": "dft", "known_error": "In our tests on 150 semiconductors to which it gave 1 to 4 eV, HSE06 missed the measured gap by 0.3 eV on average, and was up to about 1 eV too narrow in ionic ones."}, "notes": ["The change that spin–orbit coupling makes to the gap is from HSE06 made self-consistent with it.", "In our tests on 16 gaps under 4 eV, HSE06 with the coupling was 0.2 eV narrower than measured on average, and it can be 1 eV narrower in an ionic crystal.", "The remaining notes are on the crystal's structure and ground state.", "Nearly all the compounds of Fr from which the hull is built are copies of like elements' compounds, so a missing competing phase is likelier than usual."], "values": {"band_gap_eV": 2.79, "gap_type": "direct", "valence_top_at": "R", "conduction_bottom_at": "R", "least_direct_gap_eV": 2.79, "band_gap_with_spin_orbit_eV": 2.7, "least_direct_gap_with_spin_orbit_eV": 2.7}, "structure": {"cell": {"a": 4.395, "c": 6.248}, "sites": [["Fr", "1a", 0, 0, 0], ["Rb", "1d", 0.5, 0.5, 0.5], ["H", "1b", 0, 0, 0.5], ["H", "1c", 0.5, 0.5, 0]], "relaxed_in": "r²SCAN+rVV10", "starting_structure": "a guess, made by putting other elements into another crystal's structure, with its cell estimated from like compounds, by learned potentials and a fit to DFT's volumes"}, "ground_state": {"method": "r²SCAN+rVV10", "program": "dft", "energy_above_hull_meV_per_atom": 25, "band_gap_eV": 2.14, "band_gap_with_spin_orbit_eV": 2.08, "magnetic_order": "none"}, "run_times": {"this_property": ["HSE06 single point with band energies (4 atoms, 72 k-points, bands at 2 k-points): 3 s on 16 vCPUs (AMD EPYC).", "HSE06 single point (4 atoms, 32 k-points): 3 s on 16 vCPUs (AMD EPYC).", "HSE06+SOC single point (4 atoms, 32 k-points): 64 s on 16 vCPUs (Intel Xeon).", "Together these used 19 vCPU-minutes."]}}